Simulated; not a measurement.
{"film": "amorphous InGaZnO₄", "defect": "one H in an oxygen vacancy", "series": "Single H atoms in oxygen vacancies in amorphous InGaZnO₄, from site to site", "method": "Plane-wave PAW DFT in our DFT code, at the one k-point (¼, ¼, ¼) and at the film's own fixed lattice. r²SCAN found the structures, with the middle of a smooth cutoff at 330 eV in the searches and then at 540 eV. HSE06, DD-PBE0 and HISS are single points at those structures, at 510 eV. DD-PBE0 has 1/ε∞ = 0.276 of exact exchange, by the film's calculated ε∞, and HISS is a double range-separated hybrid. An even number of electrons was relaxed without spin, and then tested for a lower magnetic state in r²SCAN, but in the hybrids only at saddles with a narrow gap. \"HSE06, relaxed\" is no single point, but has each structure converged again in HSE06. At each charge DFT relaxed starting structures about the site, and for a full shell that stayed there a learned potential proposed more. The lowest form at the site was taken, which needn't be the lowest in the cell. Where hops were searched, it then settled, step by step, into any lower minimum that it reaches with its electrons kept, either over less than 0.2 eV or, if that minimum is no hop away, by a way no higher than its lowest hop. Values are for the settled form unless they say otherwise. Only forms with the H on metal were searched, and a hydroxyl beside trapped electrons may lie lower. Further electrons count as the defect's if a metal within 4.2 Å of the H has a good share of them, so their trap may be a new bond beside it. Some starts at −1 moved metals or an O by 1 to 3 Å to make room for one, and how fast such a form arises is unknown. The learned potential followed up only the first round of those starts, and only where that gave a new or lower form. A hop moves an O or H by over 1.5 Å to another site, or changes what an H is bonded to. It keeps any trapped electrons at every minimum and saddle on its way, and in r²SCAN has a barrier back of at least 0.15 eV. Its barrier is r²SCAN's highest saddle over the start, with no zero-point energy or correction for images. Where it has several, those within 0.1 eV of that one were tested too, and some lower ones, as where its prefactor is large. Its rate adds the waiting time over any of them that lengthens the wait by a quarter or more in some method. An untested one may still be the slowest. A rate is along that one way, and counts no time in any minimum but the start. A hop's end may fall further. A single hop may be undone, so these aren't the activation energies of diffusion. Climbing-image nudged elastic bands (NEBs) ran towards the likeliest neighbouring minima. A saddle was sought at each hump, and any that converged was relaxed down both sides, until saddles, or NEBs with no hump, joined the two ends, or a few rounds had run. The lowest hops found are given, with each sort of end in turn. Rates are from harmonic transition-state theory with quantum modes and no thermal expansion, times Skodje and Truhlar's tunnelling factor for a parabolic barrier. A prefactor is one saddle's rate divided by exp(−barrier/kT), so it includes the zero-point energy, which the barrier leaves out. Every method's rate has r²SCAN's prefactor, in which any other mode within 15 cm⁻¹ of zero counts as 15. The modes are the whole cell's, at the lower cutoff. Structures and charges are r²SCAN's. In, Ga and Zn count as bonded to O within 2.65, 2.35 and 2.5 Å, and to H within 2.45, 2.2 and 2.25. A bond to O is broken or made if it passes that by 0.15 Å on both sides. Coordinates are in Å from the O, the vacant site, the H or the middle of two H.", "film's_making": "The film is modelled by 8 cubic, periodic and stoichiometric cells of 168 atoms, with no surface and no hydrogen of their own. A learned potential cooled each from a melt, at 10 K/ps from 1,900 to 700 K, at no pressure. r²SCAN relaxed the cells to zero pressure, though a cube keeps a shear stress of about 1 GPa, and aged them: it put a vacancy (neutral, and +2) or a proton at each O, or a hydride beside each metal atom, relaxed, undid that and relaxed again, and kept any form that was over 0.04 eV lower with no O–O or metal–metal bond. A wider search can still find lower ones. A sputtered or ALD film isn't made so, and its structure may differ.", "known_errors": "At 34 sites r²SCAN's search was repeated with twice the effort and another seed. Of their 50 lowest barriers, 37 stayed within 0.05 eV. The rest moved by a median of 24%, and three several-fold, mostly as the defect began in another form. At the full cutoff and with opposite finite differences, 12 hops' r²SCAN prefactors moved by 0.08 of a decade (root mean square; 20%), but the harmonic approximation itself wasn't tested. Converged again in cells eight times as large, in r²SCAN at the lower cutoff, 61 barriers moved by 0.10 eV (root mean square; 12% of their mean), and most where the defect rearranges the film widely. Nine more had saddles whose filled level lay over r²SCAN's conduction edge or within 0.3 eV of it, and at least four of those ionised. Even with their electrons kept at the defect, the nine fell by 25% on average (17% in HSE06 at those structures), and two by over 75%. At the same structures, 31 r²SCAN barriers differed in VASP by 0.05 eV (root mean square; 6%). Against the RPA at the same structures, 36 barriers of defects with H were on average 12% lower in r²SCAN, and 7 to 8% in HSE06 and DD-PBE0, while HISS's scattered by 12%. For 24 of bare vacancies, the root mean square difference was 5% in HSE06 and DD-PBE0, 10% in r²SCAN and 14% in HISS.", "lab_check": "We found no measured barrier or rate that is known to be this defect's, so these values are unchecked. Models of films' anneals and transistors' drift that were built on like calculations have missed their tests against measurements.", "cell": {"atoms": "In24 Ga24 Zn24 O96", "side_Å": 12.96, "film's_density_g/cm³": 5.84}, "site": "cell 4, site 73 (In2Ga), an O that was chosen at random, apart from its cell's others", "charges": [{"charge": "+1", "start": {"vacant_O_site_in_the_perfect_film": {"its_metals_(and_how_many_O_each_has)": "Ga at 1.85 Å (4 O), In at 2.10 Å (5 O), In at 2.14 Å (5 O)", "Bader_charge_e": -1.3, "electron's_potential_energy_over_the_mean_at_O_eV": 0.26}, "hydrogen_is": "H on metal", "hydrogen": [{"nearest_O_Å": 2.574, "its_metals": "Ga at 1.70 Å (4 O), In at 2.00 Å (4 O)", "Bader_charge_e": -0.47}]}, "search": "36 relaxations at neighbouring places, 33 NEBs and 45 saddles", "hops": [{"hop": "from H on metal to a hydroxyl", "saddles_on_the_way": 1, "H_moves_Å": [1.76], "film's_change": {"furthest_move": "O by 0.44 Å"}, "saddle": {"its_unstable_mode_moves_most": "H", "hydrogen": [{"nearest_O_Å": 1.433, "next_O_Å": 2.6, "between_those_O_Å": 3.05, "nearest_O's_metals": "In at 2.05 Å (5 O), In at 2.23 Å (5 O), In at 2.34 Å (5 O)", "its_metals": "Ga at 1.87 Å (3 O)", "Bader_charge_e": 0.01}], "atoms_within_3.5_Å_of_the_moving_H_xyz": "H 0.00 0.00 0.00; O -1.14 -0.86 0.05; Ga 0.52 1.61 0.82; In -0.08 -2.42 0.86; O -1.37 2.13 0.58; In 2.53 0.45 -0.74; In -2.64 0.48 1.00; O 0.62 1.49 2.66; O -0.89 -0.81 -3.06; O 0.89 3.18 -0.10; In -2.51 -1.22 -1.82; O 0.60 -3.11 -1.28; O 2.92 1.33 1.20; O 2.14 -0.55 -2.62; In -0.82 3.04 -1.39; O 0.50 1.98 -2.78; O -3.30 0.47 -1.00; O 2.00 -2.62 1.18", "imaginary_wavenumber_cm⁻¹": 1305}, "end": {"hydrogen_is": "a hydroxyl", "hydrogen": [{"nearest_O_Å": 0.979, "next_O_Å": 2.59, "between_those_O_Å": 3.02, "nearest_O's_metals": "In at 2.10 Å (5 O), In at 2.30 Å (5 O), In at 2.40 Å (5 O)", "Bader_charge_e": 0.56}], "trapped_electrons": {"of_the_highest_filled_level": "Ga with 3 O has 17% (and gains 0.59 e), In with 4 O has 16% (and gains 0.53 e)", "closest_of_those_metals": "Ga–In at 2.63 Å, against 3.01 in the perfect film"}}, "end_over_the_start_eV": {"r²SCAN": 0.39, "HSE06": 0.35, "DD-PBE0": 0.38, "HISS": 0.54, "HSE06, relaxed": 0.34}, "barrier_eV": {"r²SCAN": 1.23, "HSE06": 1.3, "DD-PBE0": 1.35, "HISS": 1.55, "HSE06, relaxed": 1.3}, "barrier's_range_across_methods": {"eV": 0.33, "percent_of_their_mean": 24}, "zero-point_change_eV": -0.09, "rates": {"100 °C": {"prefactor_THz": 530.0, "log10_of_the_rate_per_second": {"r²SCAN": -1.8, "HSE06": -2.8, "DD-PBE0": -3.5, "HISS": -6.3, "HSE06, relaxed": -2.8}, "range_in_decades": 4.4, "H's_rate_over_D's": 4.3}, "250 °C": {"prefactor_THz": 150.0, "log10_of_the_rate_per_second": {"r²SCAN": 2.4, "HSE06": 1.6, "DD-PBE0": 1.2, "HISS": -0.8, "HSE06, relaxed": 1.7}, "range_in_decades": 3.2, "H's_rate_over_D's": 2.3}, "400 °C": {"prefactor_THz": 92.0, "log10_of_the_rate_per_second": {"r²SCAN": 4.8, "HSE06": 4.2, "DD-PBE0": 3.9, "HISS": 2.3, "HSE06, relaxed": 4.2}, "range_in_decades": 2.5, "H's_rate_over_D's": 1.8}}}, {"hop": "from H on metal to a hydroxyl", "saddles_on_the_way": 1, "H_moves_Å": [1.79], "film's_change": {"furthest_move": "O by 0.45 Å", "bonds_broken": "1 Zn–O"}, "saddle": {"its_unstable_mode_moves_most": "H", "hydrogen": [{"nearest_O_Å": 1.446, "next_O_Å": 2.6, "between_those_O_Å": 2.99, "nearest_O's_metals": "Ga at 1.93 Å (5 O), In at 2.17 Å (6 O), In at 2.31 Å (6 O)", "its_metals": "In at 1.99 Å (4 O), Ga at 2.04 Å (4 O)", "Bader_charge_e": -0.06}], "atoms_within_3.5_Å_of_the_moving_H_xyz": "H 0.00 0.00 0.00; O -0.28 0.58 -1.29; In 1.85 -0.64 0.32; Ga -0.05 0.71 1.91; In -1.58 1.99 -0.28; O 0.08 2.36 1.08; O 1.48 -1.69 -1.62; O -2.02 1.02 1.68; Ga -1.58 -0.17 -2.50; O 2.68 0.80 -0.99; In 1.54 0.15 -2.64; O 2.10 0.31 2.31; O -1.71 -1.92 -1.92", "imaginary_wavenumber_cm⁻¹": 1315}, "end": {"hydrogen_is": "a hydroxyl", "hydrogen": [{"nearest_O_Å": 0.978, "next_O_Å": 2.37, "between_those_O_Å": 2.82, "nearest_O's_metals": "Ga at 1.98 Å (5 O), In at 2.22 Å (6 O), In at 2.35 Å (6 O)", "Bader_charge_e": 0.54}], "trapped_electrons": {"of_the_highest_filled_level": "Ga with 3 O has 18% (and gains 0.60 e), In with 4 O has 14% (and gains 0.52 e)", "closest_of_those_metals": "Ga–In at 2.69 Å, against 3.01 in the perfect film"}}, "end_over_the_start_eV": {"r²SCAN": 0.47, "HSE06": 0.44, "DD-PBE0": 0.47, "HISS": 0.6, "HSE06, relaxed": 0.43}, "barrier_eV": {"r²SCAN": 1.3, "HSE06": 1.35, "DD-PBE0": 1.4, "HISS": 1.59, "HSE06, relaxed": 1.35}, "barrier's_range_across_methods": {"eV": 0.28, "percent_of_their_mean": 20}, "zero-point_change_eV": -0.08, "rates": {"100 °C": {"prefactor_THz": 1000.0, "log10_of_the_rate_per_second": {"r²SCAN": -2.6, "HSE06": -3.2, "DD-PBE0": -3.9, "HISS": -6.4, "HSE06, relaxed": -3.2}, "range_in_decades": 3.8, "H's_rate_over_D's": 4.1}, "250 °C": {"prefactor_THz": 310.0, "log10_of_the_rate_per_second": {"r²SCAN": 2.0, "HSE06": 1.5, "DD-PBE0": 1.0, "HISS": -0.8, "HSE06, relaxed": 1.5}, "range_in_decades": 2.7, "H's_rate_over_D's": 2.2}, "400 °C": {"prefactor_THz": 210.0, "log10_of_the_rate_per_second": {"r²SCAN": 4.6, "HSE06": 4.2, "DD-PBE0": 3.8, "HISS": 2.4, "HSE06, relaxed": 4.2}, "range_in_decades": 2.1, "H's_rate_over_D's": 1.8}}}, {"hop": "H moves among the metals", "saddles_on_the_way": 1, "H_moves_Å": [3.78], "film's_change": {"furthest_move": "O by 1.48 Å", "move_over_0.5_Å": "3 O and 1 Zn", "bonds_broken": "2 Ga–O and 1 Zn–O"}, "saddle": {"its_unstable_mode_moves_most": "H", "hydrogen": [{"nearest_O_Å": 2.506, "its_metals": "In at 1.93 Å (5 O), In at 2.29 Å (5 O)", "Bader_charge_e": -0.45}], "atoms_within_3.5_Å_of_the_moving_H_xyz": "H 0.00 0.00 0.00; In 1.39 1.04 0.84; In -0.78 -1.80 -1.19; O -0.75 -2.24 0.84; O 1.32 1.56 -1.49; O -0.10 2.60 0.62; O 2.16 -0.88 1.36; O -2.60 0.60 0.81; O 1.23 -2.40 -0.96; Ga 1.16 -2.45 1.01; Zn -2.05 -1.13 1.72; Ga -0.13 2.64 -1.22; Ga -1.74 2.12 1.36; O -2.35 -0.84 -2.00", "imaginary_wavenumber_cm⁻¹": 104}, "end": {"hydrogen_is": "H on metal", "hydrogen": [{"nearest_O_Å": 2.519, "its_metals": "Zn at 1.76 Å (3 O), In at 1.84 Å (5 O)", "Bader_charge_e": -0.47}]}, "end_over_the_start_eV": {"r²SCAN": 1.11, "HSE06": 1.09, "DD-PBE0": 1.09, "HISS": 1.07}, "barrier_eV": {"r²SCAN": 1.4, "HSE06": 1.43, "DD-PBE0": 1.43, "HISS": 1.48, "HSE06, relaxed": 1.42}, "barrier's_range_across_methods": {"eV": 0.08, "percent_of_their_mean": 6}, "zero-point_change_eV": -0.04, "rates": {"100 °C": {"prefactor_THz": 18.0, "log10_of_the_rate_per_second": {"r²SCAN": -5.6, "HSE06": -6.0, "DD-PBE0": -6.1, "HISS": -6.7, "HSE06, relaxed": -6.0}, "range_in_decades": 1.1, "H's_rate_over_D's": 1.4}, "250 °C": {"prefactor_THz": 15.0, "log10_of_the_rate_per_second": {"r²SCAN": -0.3, "HSE06": -0.6, "DD-PBE0": -0.6, "HISS": -1.0, "HSE06, relaxed": -0.5}, "range_in_decades": 0.8, "H's_rate_over_D's": 1.2}, "400 °C": {"prefactor_THz": 14.0, "log10_of_the_rate_per_second": {"r²SCAN": 2.7, "HSE06": 2.5, "DD-PBE0": 2.4, "HISS": 2.1, "HSE06, relaxed": 2.5}, "range_in_decades": 0.6, "H's_rate_over_D's": 1.2}}, "notes": ["At the end, relaxing in HSE06 led to another structure, with a move of 0.9 Å, so that has no value."]}]}], "note_on_the_runs": "A run of rough relaxations has up to four, with the time of all and the steps of the longest.", "run_times": ["rough r²SCAN relaxations of a search, in our DFT code, 9 runs (168 atoms): 256 to 557 s each on 8 vCPUs (AMD EPYC).", "rough r²SCAN bands, with their saddles and descents, in our DFT code, 33 runs (168 atoms): 156 to 2,709 s each on 8 vCPUs (AMD EPYC, Intel Xeon).", "r²SCAN saddle search and single point, in our DFT code, 3 runs (168 atoms): 220 to 385 s each on 8 vCPUs (AMD EPYC, Intel Xeon).", "single points in HSE06, DD-PBE0, HISS, with the search for lower states, in our DFT code, 5 runs (168 atoms): 37 to 60 s each on one H200.", "HSE06 saddle search and single point, in our DFT code, 3 runs (168 atoms): 26 to 42 s each on one H200.", "r²SCAN relaxation and single point, in our DFT code, 3 runs (168 atoms): 178 to 251 s each on 8 vCPUs (AMD EPYC).", "HSE06 relaxation and single point, in our DFT code, 3 runs (168 atoms): 25 to 33 s each on one H200.", "the whole cell's rough r²SCAN force constants, by finite differences, in our DFT code, 4 runs (168 atoms): 171 to 203 s each on one H200.", "single points in HSE06, DD-PBE0, HISS, with the search for lower states, in our DFT code (168 atoms): 43 s on one H100."]}